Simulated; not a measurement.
{"formula": "RaSn(BO3)2", "space_group": "R-3", "property": "Bader charges", "method": {"name": "r²SCAN, with Bader's analysis of the density", "program": "our DFT code", "known_error": "In our tests on over 100 crystals, our DFT code's and VASP's mean charges of an element differed by 0.01 e in the median, and by about 0.3 e at most, in perchlorates, where our DFT code's match a calculation with all the electrons."}, "notes": ["A Bader charge is not an oxidation state: in a salt it's usually smaller, and in an alloy it also counts how the atoms share the space.", "Our own script averages the atoms' charges, and gives any maximum of the density on a bond between two like atoms of a non-metal or metalloid to those atoms.", "The values leave out spin–orbit coupling.", "The remaining notes are on the crystal's structure and ground state.", "Nearly all the compounds of Ra from which the hull is built are copies of like elements' compounds, so a missing competing phase is likelier than usual.", "The gap in r²SCAN is typically 20 to 30% too narrow, by our tests."], "structure": {"cell": {"a": 5.085, "c": 17.922}, "sites": [["Ra", "3a", 0, 0, 0], ["Sn", "3b", 0, 0, 0.5], ["B", "6c", 0, 0, 0.2302], ["O", "18f", 0.0325, 0.4446, 0.9011]], "relaxed_in": "r²SCAN", "starting_structure": "a guess, made by putting other elements into another crystal's structure, with its cell estimated from like compounds, by learned potentials and a fit to DFT's volumes"}, "values": {"mean_charges_e": {"Ra": 1.72, "Sn": 2.7, "B": 2.42, "O": -1.54}, "mean_basin_volumes_Å3": {"Ra": 28.0, "Sn": 9.6, "B": 1.7, "O": 15.5}}, "ground_state": {"method": "r²SCAN", "program": "our DFT code", "energy_above_hull_meV_per_atom": 0, "magnetic_order": "none"}, "run_times": {"this_property": ["Our DFT code, r²SCAN single point with Bader charges (10 atoms, 320 k-points): 27 s on 4 vCPUs (Intel Xeon)."]}}